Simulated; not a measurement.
{"formula": "La10RuAl3", "space_group": "P6_3/mmc", "property": "magnetic ground state among collinear orders", "method": {"name": "r²SCAN", "program": "dft", "known_error": "On metals with no moment on V to Ni or in an f shell in our tests, it told rightly whether a magnet has a net moment or is an antiferromagnet in 4 of 7, gave moments to 7 of 18 that have no magnetic order, and made weak magnets' moments several times too large. Its competing phases and elements may have used any of our builds. Put on one zero, their energies agreed within 0.13 meV per atom in nine of ten, but about one magnetic run in fifty ended in another state."}, "notes": ["The moments are spins alone, and a site's is that within a sphere whose radius is about 0.4 of its atom's shortest bond.", "A label such as La1 counts that element's sites, in the structure's order.", "r²SCAN can give a metal moments that are too large, or that the real one lacks, and can choose the wrong order."], "caution": "Some of these results are doubtful; see the notes after them.", "structure": {"cell": {"a": 10.088, "c": 10.058}, "sites": [["La", "2a", 0, 0, 0], ["La", "6h", 0.5414, 0.0828, 0.25], ["La", "12k", 0.2056, 0.4112, 0.067], ["Ru", "2c", "1/3", "2/3", 0.25], ["Al", "6h", 0.884, 0.768, 0.25]], "relaxed_in": "r²SCAN", "starting_structure": "a guess, made by putting other elements into another crystal's structure, and relaxing or resizing it with learned potentials"}, "values": {"magnetic_order": "ferromagnetic", "kind_of_order_is_decided_in_this_method": true, "net_moment_μB_per_formula_unit": 1.73, "magnetisation_T": 0.046, "site_moments_μB": {"La1": 0.19, "La2": 0.08, "La3": 0.04, "Ru": 0.03}, "spin_polarisation_at_fermi_level_percent": -4, "list_of_orders": [{"order": "parallel spins", "energy_meV_per_magnetic_atom": 0}, {"order": "spins opposed in half of the La1–La1 pairs at 5.03 Å", "energy_meV_per_magnetic_atom": 23}, {"order": "no moments", "energy_meV_per_magnetic_atom": 31}]}, "ground_state": {"method": "r²SCAN", "program": "dft", "energy_above_hull_meV_per_atom": 62}, "notes_on_the_results": {"notes": ["By their coarse meshes of k-points, the list's energies can be several meV off.", "The polarisation is averaged over about 0.1 eV, and is negative since it favours the minority spin.", "This is the lowest state found from eight collinear starts. The list's distances and energies, per magnetic atom, are from rougher runs with fewer k-points, on the structure relaxed from parallel spins. With the full k-points, and relaxed only where that promised a gain, the best other state, which has no moments, lies 26 meV per magnetic atom higher. Most of the moment lies outside the spheres of the atoms that count as magnetic, so these energies aren't couplings between those atoms' spins. An order that turns over less often, as with two layers up and two down, or unevenly, as with one spin in four, lies closer to parallel spins, at +23 meV per magnetic atom in the rougher runs, but isn't counted as the best other state. The atoms that count as magnetic here are 1/10 of the La."]}}